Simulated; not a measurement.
{"material": "I4/mcm Pt₃Ge(112) on P4/nmm TmOI(001)", "family": "metals on semiconductors and insulators", "design": {"substrate": "TmOI", "film": "Pt3Ge", "fit": 1}, "method": "One abrupt interface between two stoichiometric slabs in vacuum, at 0 K, with the film strained to the substrate. Indices are on the axes of each space group's standard setting. Each crystal was relaxed beforehand in r²SCAN+rVV10 in VASP. The learned potential PET-MAD ranked its faces and endings, and with D3 chose the arrangement, and but for magnetic metals and some other magnets set the film's thinning and inner displacements and each slab's far face, which DFT holds as they are. r²SCAN+rVV10 in our DFT code (PAW, 480 eV, dipole correction) relaxed up to 6 Å on each side of the interface, and the same atoms of each slab alone, for up to three pairs of endings. The values are those of the pair with the highest work of separation less the cost of its two cuts, which is the potential's less what the bare slabs gain in DFT. Band edges are those of the unstrained bulk crystals in HSE06, plus any spin–orbit shift from r²SCAN in VASP, lined up by the atoms' potentials in each slab's middle, and followed to the interface along any field there.", "check_against_measurements": {"summary": "The barriers were compared with published measurements on 249 pairs, whatever face was measured and with a pair's two barriers related by its measured gap, and were 0.45 eV off for electrons and 0.53 for holes (root mean square), with the largest misses on wide gaps. Their differences between two substrates under one metal beat predicting none, though for electrons only narrowly without the gaps of over 5 eV, but those between two metals on one substrate didn't: they were 0.44 eV off against 0.38, though 70% of those measured at 0.2 eV or more had the right sign. The works were compared with those of 62 pairs, mostly from liquid drops on ceramics or glass and then raised by 28% (the median by which the solid metals' calculated surface energies exceed their liquids' measured surface tensions), and were 0.76 J/m² too high on average, most of all on nitrides, SiC and diamond, and their differences were worse than predicting none (1.04 against 0.54 J/m²). The dipole is unchecked. Where two metals' barriers were calculated to differ by 0.65 eV or more, the measured difference was typically a third of that, so a ranking of metals is the calculation's, and may not hold in real contacts. The 25 electron barriers that were calculated at 0.6 eV or less, with 1.5 eV or more for holes, were 0.5 eV too low on average. About a fifth of the library was added after this comparison: most of its magnets, ordered alloys and semimetals, every crystal of over 24 atoms, and those with Pr, Nd or a noble gas. Eleven electron barriers with those metals, seven of them Cr's, were then 0.77 eV off, or 0.43 without Cr on BN, which was 2.2 eV too low. Three more were stopped unfinished.", "properties": {"electron barrier": {"bar": "missed, with an error in a change of substrate of 0.63 eV, against a bar of 0.40 and 1.31 for predicting no change", "least_change_taken_as_resolved": "0.65 eV"}, "hole barrier": {"bar": "missed, with an error in a change of substrate of 0.80 eV, against a bar of 0.40 and 1.71 for predicting no change", "least_change_taken_as_resolved": "0.8 eV"}}, "failed": {"a barrier's change between two metals on one substrate": "an error of 0.44 eV, against a bar of 0.40 and 0.38 for predicting no change", "work of separation": "an error in a change of 1.04 J/m², against a bar of 0.45 and 0.54 for predicting no change"}}, "known_limit": "Against measurements of liquid metals on crystals with a gap, this method's works of separation did worse than predicting no change. They are those of ideal, clean faces, and can be many times the measured ones, above all on diamond, SiC and nitrides. Where our DFT code holds a lanthanide's 4f shell in the core, it uses pslibrary's PAW files with an added f projector. That projector was set by agreement with VASP, so a repeat in VASP isn't wholly independent.", "warnings": ["The 4f electrons of Tm are held in the core, as for a trivalent atom, by pslibrary's PAW files with an added f projector that was set by agreement with VASP.", "Nothing tests how far the two crystals would react in time, or whether this interface could be grown. Other faces, endings or oxygen contents can give very different values."], "substrate": {"formula": "TmOI", "space_group": "P4/nmm", "lattice_lengths_A": [3.853, 3.853, 9.14], "face": "(001)", "cells_in_the_ending": 1, "outer_planes_before_relaxing": "I, Tm at 1.9 Å, O₂ at 3.0 Å", "on_the_relaxed_bare_face": "each element's outermost atom lies at a depth of 0.0 Å for I, 1.9 Å for Tm and 3.0 Å for O", "hse06_gap_eV": 4.01, "r2scan_rvv10_gap_without_spin_orbit_coupling_eV": 3.72, "spin_orbit_coupling_included": true, "bare_ionisation_energy_eV": 6.48, "bare_electron_affinity_eV": 2.47}, "film": {"formula": "Pt3Ge", "space_group": "I4/mcm", "lattice_lengths_A": [5.519, 5.519, 7.98], "face": "(112)", "cells_in_the_ending": 1, "outer_planes_before_relaxing": "Pt₂, Pt at 1.1 Å, Ge₂ at 1.4 Å, Pt at 1.7 Å (the cut goes through a plane of Pt₄, and leaves it partly filled, with Pt₂)", "on_the_relaxed_bare_face": "each element's outermost atom lies at a depth of 0.0 Å for Pt and 0.5 Å for Ge", "note": "The lattice lengths are the unstrained crystal's, and the bare levels the strained film's.", "bare_work_function_eV": 4.99}, "fit": "2 cells of Pt₃Ge(112) on 6 of TmOI(001), with [1-10] along [100], in 89.1 Å² and 152 atoms; the film is strained by +3.5% and −1.3% in the plane and −1.1% along its normal", "values": {"electron_barrier_eV": 1.37, "hole_barrier_eV": 2.64, "work_of_separation_J_per_m2": 0.6, "shortest_distance_across_A": 2.67, "interface_dipole_eV": 1.15}, "standard_errors": {}, "definitions": {"electron_barrier_eV": "The substrate's conduction edge less the Fermi level.", "hole_barrier_eV": "The Fermi level less the substrate's valence edge.", "work_of_separation_J_per_m2": "The energy to part the interface into two relaxed slabs, with the film still strained.", "shortest_distance_across_A": "The shortest distance between an atom of the substrate and one of the film.", "interface_dipole_eV": "How far joining raises the film's levels against the substrate's, from where a common vacuum level puts them."}, "search": ["the learned potential PET-MAD, with D3's dispersion, relaxed 30 placings of 3 pairs of endings, and has a work of separation of 0.66 J/m² for this one", "TmOI ends, before relaxing and in one cell of its face, in I, Tm at 1.9 Å, O₂ at 3.0 Å", "Pt₃Ge ends, before relaxing and in one cell of its face, in Pt₂, Pt at 1.1 Å, Ge₂ at 1.4 Å, Pt at 1.7 Å (the cut goes through a plane of Pt₄, and leaves it partly filled, with Pt₂)", "the potential has no spin, and was given Y in place of Tm"], "other_endings": ["in the same DFT with Pt₃Ge ending in Ge, Pt at 0.3 Å, Pt₄ at 1.4 Å, Pt at 2.5 Å (the cut goes through a plane of Ge₂, and leaves it partly filled, with Ge), which ranks 0.09 J/m² behind: electron barrier 1.82 eV, hole barrier 2.19 eV, dipole +0.86 eV and work of separation 0.34 J/m², with a bare work function of 5.15 eV for Pt₃Ge and Ge–I nearest across (its joined cell's furthest atom, of Ge, moved 0.36 Å; less sure, for a slab that may have changed form)", "in the same DFT with Pt₃Ge ending in Ge₂, Pt at 0.3 Å, Pt₄ at 1.4 Å, Pt at 2.5 Å, which ranks 0.40 J/m² behind: electron barrier 1.89 eV, hole barrier 2.12 eV, dipole +0.51 eV and work of separation 0.21 J/m², with a bare work function of 4.87 eV for Pt₃Ge and Ge–I nearest across (its joined cell's furthest atom, of Ge, moved 0.42 Å; less sure, for a slab that may have changed form)"], "bonding": "shortest distance across 2.67 Å (Pt–I, the film's atom first); contacts within 1.17 times their covalent radii and 0.7 Å of both atoms' shortest: Pt–I 4.5 per nm² at 2.67–3.02 Å", "structure": {"cell_A": [[7.705, 0.0, 0.0], [0.0, 11.558, 0.0], [0.0, 0.0, 44.8]], "symbols": "I Tm O O Tm I I Tm O O Tm I I Tm O O Tm I I Tm O O Tm I I Tm O O Tm I I Tm O O Tm I I Tm O O Tm I I Tm O O Tm I I Tm O O Tm I I Tm O O Tm I I Tm O O Tm I I Tm O O Tm I Pt Pt Pt Ge Ge Pt Pt Pt Pt Pt Pt Ge Ge Pt Pt Pt Pt Pt Pt Ge Ge Pt Pt Pt Pt Pt Pt Ge Ge Pt Pt Pt Pt Pt Pt Ge Ge Pt Pt Pt Pt Pt Pt Ge Ge Pt Pt Pt Pt Pt Pt Ge Ge Pt Pt Pt Pt Pt Pt Ge Ge Pt Pt Pt Pt Pt Pt Ge Ge Pt Pt Pt Pt Pt Pt Ge Ge Pt Pt Pt", "substrate_atoms": 72, "positions_from_the_learned_potential_A": [[1.93, 11.56, 6.92], [0.0, 1.92, 8.84], [0.0, 11.56, 9.95], [1.93, 1.92, 9.95], [1.93, 0.0, 11.06], [0.0, 1.93, 12.96], [1.93, 0.0, 16.19], [7.7, 1.92, 18.09], [0.0, 11.55, 19.25], [1.93, 1.92, 19.2], [1.96, 0.01, 20.31], [7.64, 1.97, 22.15], [1.93, 3.85, 6.92], [0.0, 5.78, 8.84], [0.0, 3.85, 9.95], [1.93, 5.78, 9.95], [1.93, 3.85, 11.06], [0.0, 5.78, 12.96], [1.93, 3.85, 16.19], [7.7, 5.79, 18.09], [7.7, 3.85, 19.19], [1.93, 5.79, 19.2], [1.94, 3.85, 20.28], [0.01, 5.71, 22.15], [1.93, 7.7, 6.92], [0.0, 9.63, 8.84], [0.0, 7.7, 9.95], [1.93, 9.63, 9.95], [1.93, 7.71, 11.06], [0.0, 9.63, 12.96], [1.93, 7.71, 16.19], [0.0, 9.63, 18.12], [0.0, 7.71, 19.26], [1.94, 9.63, 19.24], [1.96, 7.7, 20.32], [0.08, 9.6, 22.35], [5.78, 11.56, 6.92], [3.85, 1.92, 8.84], [3.85, 11.56, 9.95], [5.78, 1.92, 9.95], [5.78, 0.0, 11.06], [3.85, 1.93, 12.96], [5.78, 0.0, 16.19], [3.85, 1.92, 18.06], [3.85, 11.55, 19.2], [5.77, 1.92, 19.2], [5.75, 0.01, 20.32], [3.78, 1.94, 22.27], [5.78, 3.85, 6.92], [3.85, 5.78, 8.84], [3.85, 3.85, 9.95], [5.78, 5.78, 9.95], [5.78, 3.85, 11.06], [3.85, 5.78, 12.96], [5.78, 3.85, 16.19], [3.85, 5.79, 18.07], [3.85, 3.85, 19.17], [5.77, 5.79, 19.21], [5.75, 3.85, 20.28], [3.84, 5.78, 22.27], [5.78, 7.7, 6.92], [3.85, 9.63, 8.84], [3.85, 7.7, 9.95], [5.78, 9.63, 9.95], [5.78, 7.71, 11.06], [3.85, 9.63, 12.96], [5.78, 7.71, 16.19], [3.86, 9.63, 18.09], [3.86, 7.71, 19.21], [5.78, 9.63, 19.24], [5.76, 7.7, 20.33], [3.94, 9.66, 22.37], [6.99, 11.02, 37.88], [6.51, 2.3, 37.78], [1.24, 3.49, 37.08], [1.0, 1.09, 37.18], [4.88, 0.71, 36.98], [5.15, 9.86, 36.27], [3.17, 2.44, 35.44], [7.22, 2.51, 35.22], [2.74, 11.32, 36.04], [7.68, 11.2, 35.28], [5.15, 0.72, 34.5], [5.11, 9.81, 33.88], [1.54, 9.61, 34.23], [1.34, 1.23, 33.57], [6.96, 11.07, 32.66], [3.3, 11.07, 32.67], [6.57, 2.41, 32.67], [3.68, 2.39, 32.66], [1.28, 3.58, 31.74], [1.27, 1.06, 31.15], [5.14, 0.78, 31.41], [5.12, 9.83, 30.83], [3.12, 2.4, 29.83], [7.12, 2.3, 29.98], [2.7, 11.05, 29.91], [7.49, 10.99, 29.96], [5.05, 0.65, 28.99], [4.87, 9.64, 28.35], [1.25, 9.39, 28.75], [1.22, 1.1, 28.14], [6.86, 10.93, 27.33], [3.2, 10.97, 27.08], [6.5, 2.28, 27.34], [3.7, 2.12, 26.72], [1.34, 3.56, 26.34], [1.59, 1.11, 25.71], [5.44, 0.82, 25.54], [5.15, 10.03, 25.37], [7.15, 2.37, 24.74], [7.7, 11.09, 24.8], [6.99, 5.24, 37.88], [6.51, 8.07, 37.78], [1.24, 9.26, 37.08], [1.0, 6.87, 37.18], [4.88, 6.49, 36.98], [5.15, 4.08, 36.27], [3.17, 8.22, 35.44], [7.22, 8.29, 35.22], [2.74, 5.54, 36.04], [7.68, 5.42, 35.28], [5.15, 6.5, 34.5], [5.11, 4.03, 33.88], [1.54, 3.83, 34.23], [1.34, 7.01, 33.57], [6.96, 5.29, 32.66], [3.3, 5.29, 32.67], [6.57, 8.19, 32.67], [3.68, 8.17, 32.66], [1.28, 9.36, 31.74], [1.27, 6.84, 31.15], [5.14, 6.56, 31.41], [5.12, 4.05, 30.83], [3.14, 8.14, 29.85], [7.12, 8.09, 29.97], [2.68, 5.26, 29.87], [7.5, 5.21, 29.99], [5.07, 6.38, 29.0], [4.83, 3.87, 28.31], [1.2, 3.59, 28.72], [1.23, 6.93, 28.16], [6.99, 5.17, 27.36], [3.23, 5.37, 27.04], [6.46, 8.02, 27.33], [3.7, 8.07, 26.61], [1.21, 9.26, 26.35], [1.59, 6.87, 25.72], [5.37, 6.55, 25.56], [5.19, 4.15, 25.57], [7.01, 8.16, 24.7], [7.63, 5.34, 24.81]], "relaxed_positions_A": [[1.93, 11.56, 6.92], [0.0, 1.92, 8.84], [0.0, 11.56, 9.95], [1.93, 1.92, 9.95], [1.93, 0.0, 11.06], [0.0, 1.93, 12.96], [1.93, 0.0, 16.19], [7.69, 1.92, 18.1], [-0.01, 11.55, 19.18], [1.91, 1.92, 19.15], [1.94, -0.0, 20.22], [7.61, 1.95, 22.04], [1.93, 3.85, 6.92], [0.0, 5.78, 8.84], [0.0, 3.85, 9.95], [1.93, 5.78, 9.95], [1.93, 3.85, 11.06], [0.0, 5.78, 12.96], [1.93, 3.85, 16.19], [7.7, 5.79, 18.1], [7.69, 3.85, 19.15], [1.92, 5.78, 19.15], [1.93, 3.85, 20.2], [0.02, 5.73, 22.05], [1.93, 7.7, 6.92], [0.0, 9.63, 8.84], [0.0, 7.7, 9.95], [1.93, 9.63, 9.95], [1.93, 7.71, 11.06], [0.0, 9.63, 12.96], [1.93, 7.71, 16.19], [-0.01, 9.63, 18.12], [-0.01, 7.71, 19.18], [1.93, 9.63, 19.16], [1.94, 7.71, 20.22], [0.02, 9.61, 22.15], [5.78, 11.56, 6.92], [3.85, 1.92, 8.84], [3.85, 11.56, 9.95], [5.78, 1.92, 9.95], [5.78, 0.0, 11.06], [3.85, 1.93, 12.96], [5.78, 0.0, 16.19], [3.84, 1.92, 18.08], [3.84, 11.55, 19.14], [5.76, 1.92, 19.15], [5.75, -0.0, 20.22], [3.76, 1.94, 22.11], [5.78, 3.85, 6.92], [3.85, 5.78, 8.84], [3.85, 3.85, 9.95], [5.78, 5.78, 9.95], [5.78, 3.85, 11.06], [3.85, 5.78, 12.96], [5.78, 3.85, 16.19], [3.85, 5.78, 18.09], [3.84, 3.85, 19.13], [5.77, 5.79, 19.16], [5.75, 3.85, 20.2], [3.85, 5.78, 22.11], [5.78, 7.7, 6.92], [3.85, 9.63, 8.84], [3.85, 7.7, 9.95], [5.78, 9.63, 9.95], [5.78, 7.71, 11.06], [3.85, 9.63, 12.96], [5.78, 7.71, 16.19], [3.85, 9.63, 18.09], [3.85, 7.71, 19.14], [5.77, 9.63, 19.16], [5.75, 7.71, 20.23], [3.87, 9.65, 22.15], [7.01, 10.98, 37.84], [6.53, 2.26, 37.73], [1.25, 3.45, 37.03], [1.01, 1.05, 37.14], [4.9, 0.67, 36.93], [5.16, 9.82, 36.23], [3.19, 2.41, 35.4], [7.24, 2.47, 35.17], [2.76, 11.28, 35.99], [7.7, 11.16, 35.23], [5.17, 0.68, 34.45], [5.13, 9.77, 33.83], [1.56, 9.57, 34.19], [1.36, 1.19, 33.52], [6.97, 11.03, 32.61], [3.31, 11.03, 32.62], [6.59, 2.37, 32.62], [3.7, 2.35, 32.61], [1.29, 3.55, 31.69], [1.28, 1.03, 31.11], [5.16, 0.74, 31.36], [5.14, 9.79, 30.78], [3.15, 2.38, 29.77], [7.14, 2.29, 29.93], [2.74, 11.0, 29.89], [7.51, 10.93, 29.95], [5.09, 0.64, 28.92], [4.97, 9.67, 28.32], [1.27, 9.45, 28.54], [1.24, 1.08, 28.14], [7.0, 10.9, 27.32], [3.17, 10.94, 27.1], [6.57, 2.28, 27.27], [3.68, 2.12, 26.75], [1.35, 3.55, 26.19], [1.6, 1.11, 25.69], [5.41, 0.87, 25.5], [5.18, 10.04, 25.48], [7.09, 2.44, 24.62], [7.65, 11.16, 24.74], [7.01, 5.2, 37.84], [6.53, 8.04, 37.73], [1.25, 9.23, 37.03], [1.01, 6.83, 37.14], [4.9, 6.45, 36.93], [5.16, 4.04, 36.23], [3.19, 8.18, 35.4], [7.24, 8.25, 35.17], [2.76, 5.5, 35.99], [7.7, 5.38, 35.23], [5.17, 6.46, 34.45], [5.13, 3.99, 33.83], [1.56, 3.79, 34.19], [1.36, 6.97, 33.52], [6.97, 5.25, 32.61], [3.31, 5.25, 32.62], [6.59, 8.15, 32.62], [3.7, 8.13, 32.61], [1.29, 9.33, 31.69], [1.28, 6.81, 31.11], [5.16, 6.52, 31.36], [5.14, 4.01, 30.78], [3.14, 8.14, 29.8], [7.14, 8.07, 29.94], [2.73, 5.22, 29.85], [7.51, 5.16, 29.94], [5.1, 6.4, 28.94], [4.93, 3.89, 28.29], [1.24, 3.61, 28.6], [1.24, 6.94, 28.15], [7.07, 5.21, 27.27], [3.2, 5.33, 27.07], [6.52, 8.05, 27.28], [3.7, 8.05, 26.72], [1.29, 9.24, 26.09], [1.61, 6.81, 25.7], [5.36, 6.6, 25.54], [5.19, 4.18, 25.59], [6.96, 8.21, 24.61], [7.6, 5.38, 24.7]], "largest_force_eV_per_A": 0.04}, "notes_on_the_results": {"warnings": ["In the slab of TmOI, the elements' potentials have shifted from the bulk's by amounts that differ by 0.31 eV, and their mean places its edges."]}, "run_times": ["structure search with the learned potential PET-MAD and D3 (152 atoms): 188 s on 16 vCPUs (AMD EPYC).", "r²SCAN+rVV10 potentials and edges of a bulk crystal in our DFT code (6 atoms): 6 s on 16 vCPUs (AMD EPYC).", "HSE06 band edges of a bulk crystal in our DFT code (6 atoms): 29 s on 16 vCPUs (AMD EPYC).", "r²SCAN+rVV10 relaxation of a slab in our DFT code, 7 runs (72 to 152 atoms): 103 to 650 s each on 16 vCPUs (AMD EPYC, Intel Xeon).", "r²SCAN+rVV10 single point of a slab in our DFT code, 3 runs (152 atoms): 250 to 417 s each on 60 vCPUs (Intel Xeon).", "r²SCAN+rVV10 single point of a slab in our DFT code, 4 runs (72 to 80 atoms): 59 to 229 s each on 16 vCPUs (Intel Xeon)."]}